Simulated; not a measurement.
{"formula": "CsNa(NH2)2", "space_group": "P3_221", "property": "orbital make-up of the electronic states", "method": {"name": "r²SCAN, with Löwdin's projections of the states", "program": "our DFT code", "known_error": "In our tests on 61 crystals, our DFT code and VASP agreed within 0.05 eV on a centre and 1 point on a share nine times in ten, but another choice of orbitals often changes a share by 10 to 60% of itself, and typically moves a centre by 0.1 eV, or by 0.3 for an early metal's d and 0.7 for a metal's p."}, "notes": ["Our DFT code projects the states on free atoms' orbitals, made orthogonal by Löwdin's method, and our own script averages over energy, so counts and shares are approximate.", "A shell's centre is the mean energy of the middle 80% of its filled states, over all its element's atoms, and its marks are the means around their 10% and 90% points. Its count includes its share of the bonds, so a formally empty shell has one too.", "What a shell has below the lowest energy that is counted, as in the 2s bands of N, O and F, is left out, so its count can be short.", "Energies are from the valence-band top, and states are counted down to −12 eV, or −17 for Cs 5p. A shell may have gaps between its marks, so its centre is a mean and needn't be a level. Weight in a distant band can pull a mark far out, and the centre too.", "The shares of the highest filled and the lowest empty state are means over any states that are degenerate with them. Those within 0.3 eV can differ, since a flatter band nearby can outweigh that state.", "The empty d shell of Cs isn't projected on, so the other atoms' shares take in part of that weight.", "These states are calculated without spin–orbit coupling, which would split Cs 5p.", "The remaining notes are on the crystal's structure and ground state.", "The gap in r²SCAN is typically 20 to 30% too narrow, by our tests."], "caution": "Some of these results are doubtful; see the notes after them.", "values": {"filled_shells": {"Cs 5p": {"electrons_per_atom": 5.9, "centre_eV": -8.38, "lower_mark_eV": -8.6, "upper_mark_eV": -8.2}, "N 2p": {"electrons_per_atom": 4.5, "centre_eV": -2.38, "lower_mark_eV": -6.0, "upper_mark_eV": -0.1}, "H 1s": {"electrons_per_atom": 0.4, "centre_eV": -5.6, "lower_mark_eV": -6.4, "upper_mark_eV": -3.0}}, "shares_within_0.3_eV_of_the_valence_band_top_percent": {"N 2p": 94, "the rest": 6}, "shares_within_0.3_eV_of_the_conduction_band_bottom_percent": {"H 1s": 8, "N 2p": 6, "the rest": 86}, "shares_of_the_highest_filled_state_percent": {"N 2p": 96, "the rest": 4}, "shares_of_the_lowest_empty_state_percent": {"H 1s": 7, "N 2p": 3, "the rest": 89}}, "structure": {"cell": {"a": 6.57, "c": 9.156}, "sites": [["Cs", "3a", 0.4813, 0, "2/3"], ["Na", "3b", 0.9725, 0, "1/6"], ["N", "6c", 0.1006, 0.7853, 0.0273], ["H", "6c", 0.0801, 0.6425, 0.9704], ["H", "6c", 0.1364, 0.4084, 0.727]], "relaxed_in": "r²SCAN", "starting_structure": "a guess, made by putting other elements into another crystal's structure, and relaxing or resizing it with learned potentials"}, "ground_state": {"method": "r²SCAN", "program": "our DFT code", "energy_above_hull_meV_per_atom": 0, "magnetic_order": "none"}, "notes_on_the_results": {"notes": ["The highest energy at which Cs 5p holds most of the states is −8.12 eV, and the next band begins 1.40 eV above that.", "The rest of the states lies in shells that aren't named, such as most elements' outer s, or in no orbital, as between the atoms. At the conduction-band bottom it is so large that the named shells are a poor description. Most metals' empty p shells aren't projected on, so their neighbours' counts and shares take in part of that weight.", "The remaining notes are on the crystal's structure and ground state.", "The crystal's relaxation moved far from the starting structure."]}, "run_times": {"this_property": ["Our DFT code, r²SCAN single point with density of states (24 atoms, 75 k-points, 600-point k-mesh for the density of states): 36 s on 16 vCPUs (Intel Xeon)."]}}